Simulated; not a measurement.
{"film": "amorphous InGaZnO₄ of low density (5.24 g/cm³)", "defect": "an oxygen vacancy", "series": "Oxygen vacancies in amorphous InGaZnO₄ of low density (5.24 g/cm³), from site to site", "method": "Plane-wave PAW DFT in our DFT code, at the one k-point (¼, ¼, ¼) and at the film's own fixed lattice. r²SCAN found the structures, with the middle of a smooth cutoff at 330 eV in the searches and then at 540 eV. HSE06, DD-PBE0 and HISS are single points at those structures, at 510 eV. DD-PBE0 has 1/ε∞ = 0.307 of exact exchange, by the film's calculated ε∞, and HISS is a double range-separated hybrid. An even number of electrons was relaxed without spin, and then tested for a lower magnetic state in r²SCAN, but in the hybrids only at saddles with a narrow gap. \"HSE06, relaxed\" is no single point, but has each structure converged again in HSE06. At each charge DFT relaxed starting structures about the site, and for a full shell that stayed there a learned potential proposed more. The lowest form at the site was taken, which needn't be the lowest in the cell. Where hops were searched, it then settled, step by step, into any lower minimum that it reaches with its electrons kept, either over less than 0.2 eV or, if that minimum is no hop away, by a way no higher than its lowest hop. Values are for the settled form unless they say otherwise. A vacancy lies at that O site of the perfect film which is left over when all O are matched to those by the least movement, so it can move while trapped electrons stay on some of the same metals. An ionised one often settles at another site, and its main level then includes that move. Annealing, which wasn't done, would let an ionised one find lower sites and the glass close up further about it, and so raise its levels. A hop moves an O or H by over 1.5 Å to another site, or changes what an H is bonded to. It keeps any trapped electrons at every minimum and saddle on its way, and in r²SCAN has a barrier back of at least 0.15 eV. Its barrier is r²SCAN's highest saddle over the start, with no zero-point energy or correction for images. Where it has several, those within 0.1 eV of that one were tested too, and some lower ones, as where its prefactor is large. Its rate adds the waiting time over any of them that lengthens the wait by a quarter or more in some method. An untested one may still be the slowest. A rate is along that one way, and counts no time in any minimum but the start. A hop's end may fall further. A single hop may be undone, so these aren't the activation energies of diffusion. Climbing-image nudged elastic bands (NEBs) ran towards the likeliest neighbouring minima. A saddle was sought at each hump, and any that converged was relaxed down both sides, until saddles, or NEBs with no hump, joined the two ends, or a few rounds had run. The lowest hops found are given, with each sort of end in turn. Rates are from harmonic transition-state theory with quantum modes and no thermal expansion, times Skodje and Truhlar's tunnelling factor for a parabolic barrier. A prefactor is one saddle's rate divided by exp(−barrier/kT), so it includes the zero-point energy, which the barrier leaves out. Every method's rate has r²SCAN's prefactor, in which any other mode within 15 cm⁻¹ of zero counts as 15. The modes are the whole cell's, at the lower cutoff. Structures and charges are r²SCAN's. In, Ga and Zn count as bonded to O within 2.65, 2.35 and 2.5 Å, and to H within 2.45, 2.2 and 2.25. A bond to O is broken or made if it passes that by 0.15 Å on both sides. Coordinates are in Å from the O, the vacant site, the H or the middle of two H.", "film's_making": "The film is modelled by 8 cubic, periodic and stoichiometric cells of 168 atoms, with no surface and no hydrogen of their own. A learned potential cooled each from a melt, at 10 K/ps from 1,900 to 700 K, in a swollen box that it then released, which left it less dense, with wider voids. r²SCAN relaxed the cells to zero pressure, though a cube keeps a shear stress of about 1 GPa, and aged them: it put a vacancy (neutral, and +2) or a proton at each O, or a hydride beside each metal atom, relaxed, undid that and relaxed again, and kept any form that was over 0.04 eV lower with no O–O or metal–metal bond. A wider search can still find lower ones. A sputtered or ALD film isn't made so, and its structure may differ.", "known_errors": "At 34 sites r²SCAN's search was repeated with twice the effort and another seed. Of their 50 lowest barriers, 37 stayed within 0.05 eV. The rest moved by a median of 24%, and three several-fold, mostly as the defect began in another form. At the full cutoff and with opposite finite differences, 12 hops' r²SCAN prefactors moved by 0.08 of a decade (root mean square; 20%), but the harmonic approximation itself wasn't tested. Converged again in cells eight times as large, in r²SCAN at the lower cutoff, 61 barriers moved by 0.10 eV (root mean square; 12% of their mean), and most where the defect rearranges the film widely. Nine more had saddles whose filled level lay over r²SCAN's conduction edge or within 0.3 eV of it, and at least four of those ionised. Even with their electrons kept at the defect, the nine fell by 25% on average (17% in HSE06 at those structures), and two by over 75%. At the same structures, 31 r²SCAN barriers differed in VASP by 0.05 eV (root mean square; 6%). Against the RPA at the same structures, 36 barriers of defects with H were on average 12% lower in r²SCAN, and 7 to 8% in HSE06 and DD-PBE0, while HISS's scattered by 12%. For 24 of bare vacancies, the root mean square difference was 5% in HSE06 and DD-PBE0, 10% in r²SCAN and 14% in HISS. ", "lab_check": "We found no measured barrier or rate that is known to be this defect's, so these values are unchecked. Models of films' anneals and transistors' drift that were built on like calculations have missed their tests against measurements.", "cell": {"atoms": "In24 Ga24 Zn24 O96", "side_Å": 13.34, "film's_density_g/cm³": 5.24}, "site": "cell 8, site 117 (InZn2), an O that was chosen at random, apart from its cell's others", "charges": [{"charge": "+2", "start": {"vacant_O_site_in_the_perfect_film,_which_isn't_the_chosen_one": {"its_metals_(and_how_many_O_each_has)": "Ga at 1.85 Å (4 O), Ga at 1.89 Å (4 O), In at 2.30 Å (5 O)", "Bader_charge_e": -1.31, "electron's_potential_energy_over_the_mean_at_O_eV": 0.08}}, "search": "17 relaxations at neighbouring places, 45 NEBs and 55 saddles", "hops": [{"hop": "the vacancy moves", "saddles_on_the_way": 1, "film's_change": {"furthest_move": "O by 1.52 Å", "move_over_0.5_Å": "4 O, 2 Zn and 1 Ga", "bonds_broken": "1 In–O, 1 Ga–O and 2 Zn–O", "bonds_made": "1 Ga–O and 2 Zn–O"}, "saddle": {"its_unstable_mode_moves_most": "O", "moving_O's_metals": "Ga at 1.87 Å (4 O), In at 2.14 Å (4 O), Ga at 2.25 Å (5 O)", "atoms_within_3.5_Å_of_the_moving_O_xyz": "O 0.00 0.00 0.00; Ga 0.61 0.05 -1.76; In 0.55 1.64 1.26; Ga 1.90 -0.87 0.84; O 2.36 0.07 -1.10; O 1.87 0.38 2.18; O 1.02 -2.45 1.26; O 0.22 1.65 -2.60; Zn -2.83 -0.16 1.45; O -2.12 -1.84 1.55; In -0.82 -3.05 0.57; O 2.05 2.57 0.15; O 0.48 -1.13 -3.17", "imaginary_wavenumber_cm⁻¹": 65}, "end": {"metals_about_the_emptied_site": "In2Zn"}, "end_over_the_start_eV": {"r²SCAN": 0.26, "HSE06": 0.18, "DD-PBE0": 0.13, "HISS": 0.07, "HSE06, relaxed": 0.15}, "barrier_eV": {"r²SCAN": 0.52, "HSE06": 0.51, "DD-PBE0": 0.51, "HISS": 0.54, "HSE06, relaxed": 0.49}, "barrier's_range_across_methods": {"eV": 0.05, "percent_of_their_mean": 10}, "zero-point_change_eV": 0.01, "rates": {"100 °C": {"prefactor_THz": 1.0, "log10_of_the_rate_per_second": {"r²SCAN": 5.0, "HSE06": 5.1, "DD-PBE0": 5.1, "HISS": 4.7, "HSE06, relaxed": 5.4}, "range_in_decades": 0.7}, "250 °C": {"prefactor_THz": 1.1, "log10_of_the_rate_per_second": {"r²SCAN": 7.0, "HSE06": 7.1, "DD-PBE0": 7.1, "HISS": 6.8, "HSE06, relaxed": 7.3}, "range_in_decades": 0.5}, "400 °C": {"prefactor_THz": 1.1, "log10_of_the_rate_per_second": {"r²SCAN": 8.2, "HSE06": 8.2, "DD-PBE0": 8.2, "HISS": 8.0, "HSE06, relaxed": 8.4}, "range_in_decades": 0.4}}}, {"hop": "the vacancy moves", "saddles_on_the_way": 3, "film's_change": {"furthest_move": "O by 1.91 Å", "move_over_0.5_Å": "3 O and 1 Zn", "bonds_broken": "5 In–O and 1 Zn–O", "bonds_made": "4 In–O and 2 Zn–O"}, "saddle": {"its_unstable_mode_moves_most": "O", "moving_O's_metals": "Zn at 1.92 Å (4 O), In at 2.16 Å (6 O), In at 2.18 Å (5 O), In at 2.49 Å (5 O)", "atoms_within_3.5_Å_of_the_moving_O_xyz": "O 0.00 0.00 0.00; Zn -0.46 -1.85 -0.22; In -0.23 2.01 0.74; In 2.15 -0.18 0.29; In 0.40 0.70 -2.36; O 1.37 -1.66 -1.33; O -0.97 2.03 -1.39; O 1.77 1.57 1.31; O -2.60 -1.69 -0.01; In -3.11 0.28 0.23; O -2.40 2.08 0.95", "imaginary_wavenumber_cm⁻¹": 119}, "end": {"metals_about_the_emptied_site": "In2Zn"}, "end_over_the_start_eV": {"r²SCAN": 0.07, "HSE06": 0.03, "DD-PBE0": 0.06, "HISS": 0.09, "HSE06, relaxed": 0.03}, "barrier_eV": {"r²SCAN": 0.61, "HSE06": 0.6, "DD-PBE0": 0.63, "HISS": 0.7, "HSE06, relaxed": 0.6}, "barrier's_range_across_methods": {"eV": 0.1, "percent_of_their_mean": 16}, "zero-point_change_eV": -0.03, "rates": {"100 °C": {"prefactor_THz": 17.0, "log10_of_the_rate_per_second": {"r²SCAN": 5.0, "HSE06": 5.1, "DD-PBE0": 4.7, "HISS": 3.8, "HSE06, relaxed": 5.1}, "range_in_decades": 1.3}, "250 °C": {"prefactor_THz": 16.0, "log10_of_the_rate_per_second": {"r²SCAN": 7.4, "HSE06": 7.4, "DD-PBE0": 7.1, "HISS": 6.5, "HSE06, relaxed": 7.4}, "range_in_decades": 1.0}, "400 °C": {"prefactor_THz": 16.0, "log10_of_the_rate_per_second": {"r²SCAN": 8.7, "HSE06": 8.7, "DD-PBE0": 8.5, "HISS": 8.0, "HSE06, relaxed": 8.7}, "range_in_decades": 0.7}}}, {"hop": "the vacancy moves", "saddles_on_the_way": 3, "at_the_highest": "a rearrangement on the way", "film's_change": {"furthest_move": "O by 2.92 Å", "move_over_0.5_Å": "11 O, 3 In, 3 Zn and 1 Ga", "bonds_broken": "4 In–O, 2 Ga–O and 3 Zn–O", "bonds_made": "2 In–O, 2 Ga–O and 4 Zn–O"}, "saddle": {"its_unstable_mode_moves_most": "O", "moving_O's_metals": "Ga at 1.82 Å (4 O), In at 2.06 Å (5 O)", "atoms_within_3.5_Å_of_the_moving_O_xyz": "O 0.00 0.00 0.00; Ga 0.62 0.78 -1.52; In -0.19 -1.98 0.55; Ga 2.18 0.17 1.15; O 2.31 1.05 -0.68; O -1.13 2.36 0.48; O 1.47 -1.42 1.73; O -0.29 -2.49 -1.54; O 0.72 -0.17 -3.09; In 0.53 2.73 1.63; Zn -2.68 1.61 1.18; O 0.21 2.47 -2.25; O 1.86 1.45 2.44", "imaginary_wavenumber_cm⁻¹": 102}, "end": {"metals_about_the_emptied_site": "InZn2"}, "end_over_the_start_eV": {"r²SCAN": 1.15, "HSE06": 1.2, "DD-PBE0": 1.24, "HISS": 1.37, "HSE06, relaxed": 1.17}, "barrier_eV": {"r²SCAN": 1.31, "HSE06": 1.36, "DD-PBE0": 1.41, "HISS": 1.56, "HSE06, relaxed": 1.35}, "barrier's_range_across_methods": {"eV": 0.25, "percent_of_their_mean": 18}, "zero-point_change_eV": -0.03, "rates": {"100 °C": {"prefactor_THz": 2.8, "log10_of_the_rate_per_second": {"r²SCAN": -5.2, "HSE06": -6.0, "DD-PBE0": -6.6, "HISS": -8.6, "HSE06, relaxed": -5.7}, "range_in_decades": 3.4}, "250 °C": {"prefactor_THz": 2.5, "log10_of_the_rate_per_second": {"r²SCAN": -0.2, "HSE06": -0.7, "DD-PBE0": -1.2, "HISS": -2.6, "HSE06, relaxed": -0.6}, "range_in_decades": 2.5}, "400 °C": {"prefactor_THz": 2.4, "log10_of_the_rate_per_second": {"r²SCAN": 2.6, "HSE06": 2.2, "DD-PBE0": 1.8, "HISS": 0.7, "HSE06, relaxed": 2.3}, "range_in_decades": 1.9}}}]}, {"charge": "0", "start": {"vacant_O_site_in_the_perfect_film": {"its_metals_(and_how_many_O_each_has)": "Zn at 1.86 Å (3 O), Zn at 1.89 Å (4 O), In at 2.05 Å (5 O)", "Bader_charge_e": -1.25, "electron's_potential_energy_over_the_mean_at_O_eV": 0.27}, "trapped_electrons": {"of_the_highest_filled_level": "In with 3 O has 18% (and gains 0.74 e), Zn with 3 O has 13% (and gains 0.38 e)", "closest_of_those_metals": "In–Zn at 2.60 Å, against 3.30 in the perfect film"}}, "search": "11 relaxations at neighbouring places, 30 NEBs and 30 saddles", "ionising": "It can give electrons to the conduction band. In r²SCAN the lowest such way found has its top 0.85 eV over the start. That is only an upper bound, and has no rate, since the band lies well over its true edge at this k-point.", "hops": [{"hop": "the vacancy moves", "saddles_on_the_way": 3, "film's_change": {"furthest_move": "O by 2.93 Å", "move_over_0.5_Å": "6 O, 2 Zn and 1 Ga", "bonds_broken": "2 In–O, 1 Ga–O and 2 Zn–O", "bonds_made": "2 In–O, 1 Ga–O and 2 Zn–O"}, "saddle": {"its_unstable_mode_moves_most": "O", "moving_O's_metals": "Zn at 2.00 Å (4 O), In at 2.07 Å (4 O), Zn at 2.09 Å (3 O), In at 2.60 Å (4 O)", "atoms_within_3.5_Å_of_the_moving_O_xyz": "O 0.00 0.00 0.00; Zn 0.23 1.83 0.76; In -0.52 -0.99 -1.74; Zn -0.32 -0.88 1.87; In 2.13 -1.18 0.90; O -2.06 1.75 0.86; O -1.13 -2.51 1.06; Zn -2.77 1.05 -0.72; O 1.76 2.80 0.06; O 2.56 -1.74 -1.30; O -2.41 -0.15 -2.38; O 0.67 -0.48 -3.35", "imaginary_wavenumber_cm⁻¹": 78}, "end": {"trapped_electrons": {"of_the_highest_filled_level": "In with 3 O has 35% (and gains 0.89 e), Zn with 3 O has 7% (and gains 0.12 e)", "closest_of_those_metals": "In–Zn at 2.83 Å, against 3.37 in the perfect film"}, "metals_about_the_emptied_site": "InGaZn"}, "end_over_the_start_eV": {"r²SCAN": -0.53, "HSE06": -0.62, "DD-PBE0": -0.6, "HISS": -0.66, "HSE06, relaxed": -0.63}, "barrier_eV": {"r²SCAN": 0.34, "HSE06": 0.46, "DD-PBE0": 0.54, "HISS": 0.64, "HSE06, relaxed": 0.51}, "barrier's_range_across_methods": {"eV": 0.3, "percent_of_their_mean": 61}, "zero-point_change_eV": -0.04, "other_saddles_that_slow_it": [{"over_r²SCAN's_highest_eV": {"r²SCAN": -0.08, "HSE06": -0.28, "DD-PBE0": -0.4, "HISS": -0.57}, "imaginary_wavenumber_cm⁻¹": 40, "zero-point_change_eV": 0.03, "prefactor_THz": {"100 °C": 3.8, "250 °C": 4.8, "400 °C": 5.3}}], "rates": {"100 °C": {"prefactor_THz": 60.0, "log10_of_the_rate_per_second": {"HSE06": 7.5, "DD-PBE0": 6.4, "HISS": 5.1, "HSE06, relaxed": 6.9}, "range_in_decades": 2.4}, "250 °C": {"prefactor_THz": 57.0, "log10_of_the_rate_per_second": {"HSE06": 9.3, "DD-PBE0": 8.5, "HISS": 7.6, "HSE06, relaxed": 8.8}, "range_in_decades": 1.7}, "400 °C": {"prefactor_THz": 55.0, "log10_of_the_rate_per_second": {"HSE06": 10.3, "DD-PBE0": 9.7, "HISS": 8.9, "HSE06, relaxed": 9.9}, "range_in_decades": 1.3}}, "notes": ["At the saddle, in r²SCAN, the highest filled level lies over the conduction edge or within 0.3 eV of it, so in a larger cell the band may take its electrons.", "Its rates count the other saddle given too, while the barrier and the prefactor beside them are those of r²SCAN's highest alone. A height over it is from single points at both saddles, as the search left them, with spin tested only at a narrow gap. Relaxed HSE06 takes HSE06's."]}]}], "note_on_the_runs": "A run of rough relaxations has up to four, with the time of all and the steps of the longest.", "run_times": ["rough r²SCAN relaxations of a search, in our DFT code, 9 runs (167 atoms): 179 to 566 s each on 8 vCPUs (AMD EPYC, Intel Xeon).", "rough r²SCAN bands, with their saddles and descents, in our DFT code, 75 runs (167 atoms): 130 to 1,818 s each on 8 vCPUs (AMD EPYC).", "r²SCAN saddle search and single point, in our DFT code, 5 runs (167 atoms): 242 to 617 s each on 8 vCPUs (AMD EPYC).", "single points in HSE06, DD-PBE0, HISS, with the search for lower states, in our DFT code, 6 runs (167 atoms): 43 to 96 s each on one H200.", "HSE06 saddle search and single point, in our DFT code, 4 runs (167 atoms): 30 to 69 s each on one H200.", "r²SCAN relaxation and single point, in our DFT code, 4 runs (167 atoms): 223 to 272 s each on 8 vCPUs (AMD EPYC).", "HSE06 relaxation and single point, in our DFT code, 4 runs (167 atoms): 21 to 28 s each on one H200.", "the whole cell's rough r²SCAN force constants, by finite differences, in our DFT code, 3 runs (167 atoms): 182 to 212 s each on one H100.", "the whole cell's rough r²SCAN force constants, by finite differences, in our DFT code, 4 runs (167 atoms): 162 to 202 s each on one H200.", "single points in HSE06, DD-PBE0, HISS, with the search for lower states, in our DFT code, 2 runs (167 atoms): 51 to 62 s each on one H100.", "single points in r²SCAN, HSE06, DD-PBE0, HISS, with the search for lower states, in our DFT code, 3 runs (167 atoms): 49 to 127 s each on one H100."]}